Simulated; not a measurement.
{"film": "amorphous InGaZnO₄ of low density (5.24 g/cm³)", "defect": "one added F", "series": "Added F atoms in amorphous InGaZnO₄ of low density (5.24 g/cm³), from site to site", "method": "Plane-wave PAW DFT in our DFT code, at the one k-point (¼, ¼, ¼) and at the film's own fixed lattice. r²SCAN found the structures, with the middle of a smooth cutoff at 330 eV in the searches and then at 540 eV. HSE06, DD-PBE0 and HISS are single points at those structures, at 510 eV. DD-PBE0 has 1/ε∞ = 0.307 of exact exchange, by the film's calculated ε∞, and HISS is a double range-separated hybrid. An even number of electrons was relaxed without spin, and then tested for a lower magnetic state in r²SCAN, but not in the hybrids. \"HSE06, relaxed\" is no single point, but has each structure converged again in HSE06. At each charge DFT relaxed starting structures about the site. Where a first round of those gave a form of the wanted sort, with an even number of electrons, a learned potential proposed more. The lowest form of that sort was taken, which needn't be the lowest in the cell. Where hops were searched, it then settled, step by step, into any lower minimum that it reaches with its charge kept, either over less than 0.2 eV or, if that minimum is no hop away, by a way no higher than its lowest hop. The film wasn't annealed about it. Only the ion F⁻ was searched, between the film's atoms or in the place of an O that it pushes out. The first starts lay within about 3.5 Å of the chosen O, and were followed wherever they relaxed to. A hop moves the defect by over 1.5 Å, or changes which anions are bonded to each other. It keeps its charge all the way, and in r²SCAN has a barrier back of at least 0.15 eV. Ways on which the charge leaves for a band weren't aimed at, and don't count. A move of under 2.5 Å counts only if the ion both loses a metal and gains one. Changing places with an O was hardly searched. A hop may only cross the void that it's in, and leaving that can take several times as much, so the lowest doesn't show how mobile it is. A hop's barrier is r²SCAN's highest saddle over the start, with no zero-point energy or correction for images. Where it has several, those within 0.1 eV of that one were tested too, and some lower ones, as where its prefactor is large. Its rate adds the waiting time over any of them that lengthens the wait by a quarter or more in some method. An untested one may still be the slowest. A rate is along that one way, and counts no time in any minimum but the start. A hop's end may fall further. A single hop may be undone, so these aren't the activation energies of diffusion. Climbing-image nudged elastic bands (NEBs) ran towards the likeliest neighbouring minima. A saddle was sought at each hump, and any that converged was relaxed down both sides, until saddles, or NEBs with no hump, joined the two ends, or a few rounds had run. The lowest hops found are given, with each sort of end in turn. Rates are from harmonic transition-state theory with quantum modes and no thermal expansion, times Skodje and Truhlar's tunnelling factor for a parabolic barrier. A prefactor is one saddle's rate divided by exp(−barrier/kT), so it includes the zero-point energy, which the barrier leaves out. Every method's rate has r²SCAN's prefactor, in which any other mode within 15 cm⁻¹ of zero counts as 15. The modes are the whole cell's, at the lower cutoff. Structures and charges are r²SCAN's. A way that was still unjoined after a few rounds of NEBs was dropped, unless those put it under every joined hop, in which case more were run. In, Ga and Zn count as bonded to O, F or N within 2.65, 2.35 and 2.5 Å, and to Cl within 0.35 more. Two anions are bonded within 2.1 Å, or 2.3 with Cl. A metal's count of O leaves out an added O₂. Its bond to O is broken or made if it passes that length by 0.15 Å on both sides.", "film's_making": "The film is modelled by 8 cubic, periodic and stoichiometric cells of 168 atoms, with no surface and no hydrogen of their own. A learned potential cooled each from a melt, at 10 K/ps from 1,900 to 700 K, in a swollen box that it then released, which left it less dense, with wider voids. r²SCAN relaxed the cells to zero pressure, though a cube keeps a shear stress of about 1 GPa, and aged them: it put a vacancy (neutral, and +2) or a proton at each O, or a hydride beside each metal atom, relaxed, undid that and relaxed again, and kept any form that was over 0.04 eV lower with no O–O or metal–metal bond. A wider search can still find lower ones. A sputtered or ALD film isn't made so, and its structure may differ.", "known_errors": "At 14 sites of seven such defects in two compositions, r²SCAN's search was repeated with about twice the starts and paths. Two, of F and Cl in an O's place, found lower starts and hadn't ended. Of the others' 14 lowest barriers, eight stayed within 0.05 eV, and six fell, by 3 to 23%, so a lower hop is often missed. Converged again in cells four times as large, in r²SCAN at the lower cutoff, 13 barriers moved by 0.06 eV (root mean square; 4% of their mean), and one of them by about 20%. Another, which moves 26 atoms, didn't converge there. At the same structures, 94 r²SCAN barriers, none of them O₂'s, differed in VASP by 0.05 eV (root mean square; 4% of their mean), and the oxide ion's by 9%. Against the RPA at the same structures, 131 barriers of F, Cl, N₂ and the oxide ion differed by 8% in r²SCAN, 4% in HSE06, 5% in DD-PBE0 and 14% in HISS (root mean squares, over their mean of 1.3 eV). These defects' prefactors weren't tested, and nor was the harmonic approximation.", "lab_check": "We know of no measured barrier or rate that is surely this defect's, so these values are unchecked.", "cell": {"atoms": "In24 Ga24 Zn24 O96", "side_Å": 13.19, "film's_density_g/cm³": 5.24}, "site": "cell 5, site 151, an O that was chosen at random, apart from its cell's others", "charges": [{"charge": "−1", "start": {"it_is": "a fluoride ion", "its_anions": [{"atom": "F", "its_metals_(and_how_many_O_each_has)": "Ga at 2.11 Å (4 O), In at 2.17 Å (5 O), In at 2.25 Å (5 O)", "Bader_charge_e": -0.8}]}, "search": "21 relaxations at neighbouring places, 20 NEBs and 25 saddles, some of which may be the same", "hops": [{"hop": "F moves to another place", "its_move_Å": 3.26, "its_metals": {"kept": "In", "lost": "InGa", "gained": "In"}, "saddles_on_the_way": 1, "film's_change": {"furthest_move": "F by 3.26 Å", "move_over_0.5_Å": "1 F, 4 O and 1 In", "bonds_broken": "4 In–O", "bonds_made": "1 In–O"}, "saddle": {"its_unstable_mode_moves_most": "F", "its_anions": [{"atom": "F", "its_metals_(and_how_many_O_each_has)": "Ga at 2.02 Å (4 O), In at 2.16 Å (4 O)", "Bader_charge_e": -0.79}], "atoms_within_3.5_Å_of_the_moving_F_xyz": "F 0.00 0.00 0.00; Ga 0.83 -1.67 0.77; In -1.80 -0.81 -0.88; O -0.56 -2.36 -0.28; O 1.47 -0.45 2.07; O -2.18 1.29 -1.04; O 2.29 1.63 -0.03; O -0.04 2.77 1.36; O 2.47 -1.93 -0.12; Ga 2.70 0.76 1.57; Ga 1.26 3.10 0.21; Zn 0.11 -0.14 3.38; O 2.31 -0.31 -2.57", "imaginary_wavenumber_cm⁻¹": 63}, "end": {"it_is": "a fluoride ion", "its_anions": [{"atom": "F", "its_metals_(and_how_many_O_each_has)": "In at 2.14 Å (4 O), In at 2.33 Å (4 O)", "Bader_charge_e": -0.79}]}, "end_over_the_start_eV": {"r²SCAN": 0.63, "HSE06": 0.5, "DD-PBE0": 0.49, "HISS": 0.45, "HSE06, relaxed": 0.5}, "barrier_eV": {"r²SCAN": 0.88, "HSE06": 0.83, "DD-PBE0": 0.84, "HISS": 0.91, "HSE06, relaxed": 0.84}, "barrier's_range_across_methods": {"eV": 0.08, "percent_of_their_mean": 10}, "zero-point_change_eV": 0.01, "rates": {"100 °C": {"prefactor_THz": 0.64, "log10_of_the_rate_per_second": {"r²SCAN": 0.0, "HSE06": 0.6, "DD-PBE0": 0.4, "HISS": -0.5, "HSE06, relaxed": 0.5}, "range_in_decades": 1.1}, "250 °C": {"prefactor_THz": 0.65, "log10_of_the_rate_per_second": {"r²SCAN": 3.4, "HSE06": 3.8, "DD-PBE0": 3.7, "HISS": 3.0, "HSE06, relaxed": 3.8}, "range_in_decades": 0.8}, "400 °C": {"prefactor_THz": 0.65, "log10_of_the_rate_per_second": {"r²SCAN": 5.3, "HSE06": 5.6, "DD-PBE0": 5.5, "HISS": 5.0, "HSE06, relaxed": 5.6}, "range_in_decades": 0.6}}}, {"hop": "F changes places with an O", "its_move_Å": 3.18, "its_metals": {"kept": "In", "lost": "InGa", "gained": "Zn"}, "saddles_on_the_way": 1, "film's_change": {"furthest_move": "F by 3.18 Å", "move_over_0.5_Å": "1 F and 1 O", "bonds_broken": "1 Zn–O", "bonds_made": "1 In–O"}, "saddle": {"its_unstable_mode_moves_most": "F", "its_anions": [{"atom": "F", "its_metals_(and_how_many_O_each_has)": "Ga at 2.02 Å (4 O), In at 2.16 Å (4 O)", "Bader_charge_e": -0.79}], "atoms_within_3.5_Å_of_the_moving_F_xyz": "F 0.00 0.00 0.00; Ga 0.83 -1.67 0.78; In -1.80 -0.81 -0.88; O -0.56 -2.36 -0.28; O 1.47 -0.45 2.07; O -2.18 1.29 -1.04; O 2.29 1.63 -0.02; O -0.04 2.77 1.36; O 2.47 -1.93 -0.11; Ga 2.70 0.76 1.57; Ga 1.27 3.10 0.21; Zn 0.11 -0.14 3.38; O 2.31 -0.31 -2.57", "imaginary_wavenumber_cm⁻¹": 63}, "end": {"it_is": "a fluoride ion", "its_anions": [{"atom": "F", "its_metals_(and_how_many_O_each_has)": "Zn at 2.02 Å (4 O), In at 2.15 Å (5 O)", "Bader_charge_e": -0.79}]}, "end_over_the_start_eV": {"r²SCAN": -0.22, "HSE06": -0.24, "DD-PBE0": -0.24, "HISS": -0.27, "HSE06, relaxed": -0.25}, "barrier_eV": {"r²SCAN": 0.88, "HSE06": 0.83, "DD-PBE0": 0.84, "HISS": 0.91, "HSE06, relaxed": 0.84}, "barrier's_range_across_methods": {"eV": 0.08, "percent_of_their_mean": 10}, "zero-point_change_eV": 0.01, "rates": {"100 °C": {"prefactor_THz": 0.62, "log10_of_the_rate_per_second": {"r²SCAN": -0.1, "HSE06": 0.6, "DD-PBE0": 0.4, "HISS": -0.5, "HSE06, relaxed": 0.5}, "range_in_decades": 1.1}, "250 °C": {"prefactor_THz": 0.63, "log10_of_the_rate_per_second": {"r²SCAN": 3.3, "HSE06": 3.8, "DD-PBE0": 3.7, "HISS": 3.0, "HSE06, relaxed": 3.8}, "range_in_decades": 0.8}, "400 °C": {"prefactor_THz": 0.63, "log10_of_the_rate_per_second": {"r²SCAN": 5.2, "HSE06": 5.6, "DD-PBE0": 5.5, "HISS": 5.0, "HSE06, relaxed": 5.5}, "range_in_decades": 0.6}}}], "barriers_of_the_other_hops_that_were_found,_in_r²SCAN_at_the_lower_cutoff_eV": [1.02, 1.45, 1.77, 1.82], "notes": ["r²SCAN's search also met a minimum 0.22 eV under the start, with the defect 3.2 Å away and 2 of the atoms moved by over 0.5 Å."]}], "note_on_the_runs": "A run of rough relaxations has up to four, with the time of all and the steps of the longest.", "run_times": ["rough r²SCAN relaxations of a search, in our DFT code, 6 runs (169 atoms): 199 to 1,880 s each on 4 vCPUs (AMD EPYC, Intel Xeon).", "rough r²SCAN bands, with their saddles and descents, in our DFT code, 20 runs (169 atoms): 558 to 8,258 s each on 4 vCPUs (AMD EPYC, Intel Xeon).", "r²SCAN saddle search and single point, in our DFT code, 2 runs (169 atoms): 288 to 709 s each on 8 vCPUs (AMD EPYC, Intel Xeon).", "single points in HSE06, DD-PBE0, HISS, with the search for lower states, in our DFT code, 4 runs (169 atoms): 44 to 45 s each on one H100.", "HSE06 saddle search and single point, in our DFT code, 2 runs (169 atoms): 39 to 47 s each on one H100.", "r²SCAN relaxation and single point, in our DFT code, 2 runs (169 atoms): 208 to 260 s each on 8 vCPUs (AMD EPYC, Intel Xeon).", "HSE06 relaxation and single point, in our DFT code, 2 runs (169 atoms): 25 to 31 s each on one H100.", "the whole cell's rough r²SCAN force constants, by finite differences, in our DFT code, 3 runs (169 atoms): 223 to 267 s each on one H100."]}